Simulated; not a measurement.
{"material": "P-6m2 WC(10-10) on P4₂/nmc ZrO₂(001)", "family": "metals on semiconductors and insulators", "design": {"substrate": "ZrO2 P4_2/nmc", "film": "WC", "fit": 1}, "method": "One abrupt interface between two stoichiometric slabs in vacuum, at 0 K, with the film strained to the substrate. Indices are on the axes of each space group's standard setting. Each crystal was relaxed beforehand in r²SCAN+rVV10 in VASP. The learned potential PET-MAD ranked its faces and endings, and with D3 chose the arrangement, and but for magnetic metals and some other magnets set the film's thinning and inner displacements and each slab's far face, which DFT holds as they are. r²SCAN+rVV10 in our DFT code (PAW, 480 eV, dipole correction) relaxed up to 6 Å on each side of the interface, and the same atoms of each slab alone, for up to three pairs of endings. The values are those of the pair with the highest work of separation less the cost of its two cuts, which is the potential's less what the bare slabs gain in DFT. Band edges are those of the unstrained bulk crystals in HSE06, plus any spin–orbit shift from r²SCAN in VASP, lined up by the atoms' potentials in each slab's middle, and followed to the interface along any field there.", "check_against_measurements": {"summary": "The barriers were compared with published measurements on 249 pairs, whatever face was measured and with a pair's two barriers related by its measured gap, and were 0.45 eV off for electrons and 0.53 for holes (root mean square), with the largest misses on wide gaps. Their differences between two substrates under one metal beat predicting none, though for electrons only narrowly without the gaps of over 5 eV, but those between two metals on one substrate didn't: they were 0.44 eV off against 0.38, though 70% of those measured at 0.2 eV or more had the right sign. The works were compared with those of 62 pairs, mostly from liquid drops on ceramics or glass and then raised by 28% (the median by which the solid metals' calculated surface energies exceed their liquids' measured surface tensions), and were 0.76 J/m² too high on average, most of all on nitrides, SiC and diamond, and their differences were worse than predicting none (1.04 against 0.54 J/m²). The dipole is unchecked. Where two metals' barriers were calculated to differ by 0.65 eV or more, the measured difference was typically a third of that, so a ranking of metals is the calculation's, and may not hold in real contacts. The 25 electron barriers that were calculated at 0.6 eV or less, with 1.5 eV or more for holes, were 0.5 eV too low on average. About a fifth of the library was added after this comparison: most of its magnets, ordered alloys and semimetals, every crystal of over 24 atoms, and those with Pr, Nd or a noble gas. Eleven electron barriers with those metals, seven of them Cr's, were then 0.77 eV off, or 0.43 without Cr on BN, which was 2.2 eV too low. Three more were stopped unfinished.", "properties": {"electron barrier": {"bar": "missed, with an error in a change of substrate of 0.63 eV, against a bar of 0.40 and 1.31 for predicting no change", "least_change_taken_as_resolved": "0.65 eV"}, "hole barrier": {"bar": "missed, with an error in a change of substrate of 0.80 eV, against a bar of 0.40 and 1.71 for predicting no change", "least_change_taken_as_resolved": "0.8 eV"}}, "failed": {"a barrier's change between two metals on one substrate": "an error of 0.44 eV, against a bar of 0.40 and 0.38 for predicting no change", "work of separation": "an error in a change of 1.04 J/m², against a bar of 0.45 and 0.54 for predicting no change"}}, "known_limit": "Against measurements of liquid metals on crystals with a gap, this method's works of separation did worse than predicting no change. They are those of ideal, clean faces, and can be many times the measured ones, above all on diamond, SiC and nitrides.", "warnings": ["Nothing tests how far the two crystals would react in time, or whether this interface could be grown. Other faces, endings or oxygen contents can give very different values."], "caution": "Some of these results are doubtful; see the notes after them.", "substrate": {"formula": "ZrO2", "space_group": "P4_2/nmc", "lattice_lengths_A": [3.596, 3.596, 5.201], "face": "(001)", "cells_in_the_ending": 1, "outer_planes_before_relaxing": "O, Zr at 1.0 Å, O at 2.1 Å, O at 2.6 Å", "on_the_relaxed_bare_face": "each element's outermost atom lies at a depth of 0.0 Å for O and 0.9 Å for Zr", "hse06_gap_eV": 5.69, "r2scan_rvv10_gap_without_spin_orbit_coupling_eV": 4.58, "spin_orbit_coupling_included": true, "bare_ionisation_energy_eV": 8.9, "bare_electron_affinity_eV": 3.21}, "film": {"formula": "WC", "space_group": "P-6m2", "lattice_lengths_A": [2.905, 2.905, 2.833], "face": "(10-10)", "cells_in_the_ending": 1, "outer_planes_before_relaxing": "C, W at 0.8 Å, C at 2.5 Å", "on_the_relaxed_bare_face": "each element's outermost atom lies at a depth of 0.0 Å for C and 0.6 Å for W", "note": "The lattice lengths are the unstrained crystal's, and the bare levels the strained film's.", "bare_work_function_eV": 5.53}, "fit": "8 cells of WC(10-10) on 5 of ZrO₂(001), with [1-21-3] along [120], in 64.7 Å² and 185 atoms; the film is strained by +0.4% and −2.1% in the plane and +0.5% along its normal", "values": {"electron_barrier_eV": 1.85, "hole_barrier_eV": 3.84, "work_of_separation_J_per_m2": 1.16, "shortest_distance_across_A": 1.42, "interface_dipole_eV": 0.47}, "standard_errors": {}, "definitions": {"electron_barrier_eV": "The substrate's conduction edge less the Fermi level.", "hole_barrier_eV": "The Fermi level less the substrate's valence edge.", "work_of_separation_J_per_m2": "The energy to part the interface into two relaxed slabs, with the film still strained.", "shortest_distance_across_A": "The shortest distance between an atom of the substrate and one of the film.", "interface_dipole_eV": "How far joining raises the film's levels against the substrate's, from where a common vacuum level puts them."}, "search": ["the learned potential PET-MAD, with D3's dispersion, relaxed 32 placings, and has a work of separation of 0.87 J/m² for this one", "ZrO₂ ends, before relaxing and in one cell of its face, in O, Zr at 1.0 Å, O at 2.1 Å, O at 2.6 Å", "WC ends, before relaxing and in one cell of its face, in C, W at 0.8 Å, C at 2.5 Å"], "other_endings": [], "bonding": "shortest distance across 1.42 Å (C–O, the film's atom first); contacts within 1.17 times their covalent radii and 0.7 Å of both atoms' shortest: C–O 3.1 per nm² at 1.42–1.45 Å, W–O 4.6 per nm² at 2.22–2.31 Å, C–Zr 7.7 per nm² at 2.30–2.76 Å, W–Zr 1.5 per nm² at 3.27 Å", "structure": {"cell_A": [[3.596, 7.192, 0.0], [-7.192, 3.596, 0.0], [0.0, 0.0, 43.2]], "symbols": "O Zr O O Zr O O Zr O O Zr O O Zr O O Zr O O Zr O O Zr O O Zr O O Zr O O Zr O O Zr O O Zr O O Zr O O Zr O O Zr O O Zr O O Zr O O Zr O O Zr O O Zr O O Zr O O Zr O O Zr O O Zr O O Zr O O Zr O O Zr O O Zr O O Zr O O Zr O O Zr O O Zr O O Zr O O Zr O W C W C W C W C W C W C W C W C W C W C W C W C W C W C W C W C W C W C W C W C W C W C W C W C W C W C W C W C W C W C W C W C W C W C W C W C W C W C W C W C", "substrate_atoms": 105, "positions_from_the_learned_potential_A": [[-1.82, 3.6, 6.71], [-1.81, 5.4, 7.65], [-3.61, 5.4, 8.59], [-1.81, 3.6, 9.32], [-3.61, 3.6, 10.29], [-3.6, 5.4, 11.3], [-1.8, 3.6, 11.9], [-1.8, 5.39, 12.91], [-3.6, 5.39, 13.95], [-1.8, 3.6, 14.47], [-3.6, 3.6, 15.51], [-3.6, 5.39, 16.55], [-1.8, 3.6, 17.07], [-1.8, 5.39, 18.11], [-3.58, 5.38, 19.17], [-1.79, 3.59, 19.74], [-3.57, 3.58, 20.73], [-4.04, 5.26, 21.7], [-2.0, 3.61, 22.46], [-1.53, 5.35, 23.47], [-3.6, 5.26, 24.23], [-1.82, 7.2, 6.71], [-1.81, 9.0, 7.65], [-3.61, 9.0, 8.59], [-1.81, 7.2, 9.32], [-3.61, 7.19, 10.29], [-3.6, 8.99, 11.3], [-1.8, 7.19, 11.9], [-1.8, 8.99, 12.91], [-3.6, 8.99, 13.95], [-1.8, 7.19, 14.47], [-3.6, 7.19, 15.51], [-3.6, 8.99, 16.55], [-1.8, 7.19, 17.07], [-1.8, 8.99, 18.11], [-3.6, 9.04, 19.14], [-1.84, 7.2, 19.75], [-3.66, 7.05, 20.78], [-3.67, 8.94, 21.76], [-2.14, 6.97, 22.42], [-1.99, 8.75, 23.42], [-4.0, 8.13, 24.25], [-5.41, 3.6, 6.71], [-5.41, 5.4, 7.65], [-0.02, 1.81, 8.59], [-5.41, 3.6, 9.32], [3.58, 7.19, 10.29], [-0.01, 1.8, 11.3], [-5.4, 3.6, 11.9], [-5.39, 5.39, 12.91], [0.0, 1.8, 13.95], [-5.39, 3.6, 14.47], [0.0, 0.0, 15.51], [0.0, 1.8, 16.55], [-5.39, 3.6, 17.07], [-5.39, 5.39, 18.11], [0.0, 1.81, 19.13], [-5.39, 3.58, 19.76], [3.58, 7.17, 20.7], [0.11, 1.79, 21.64], [-5.73, 3.46, 22.74], [-5.65, 5.36, 23.32], [-0.39, 1.88, 24.13], [1.78, 3.6, 6.71], [1.78, 5.4, 7.65], [-0.02, 5.4, 8.59], [1.78, 3.6, 9.32], [-0.02, 3.6, 10.29], [-0.01, 5.4, 11.3], [1.8, 3.6, 11.9], [1.8, 5.39, 12.91], [0.0, 5.39, 13.95], [-5.39, 7.19, 14.47], [0.0, 3.6, 15.51], [0.0, 5.39, 16.55], [-5.39, 7.19, 17.07], [1.8, 5.39, 18.11], [-0.01, 5.42, 19.18], [1.8, 3.61, 19.64], [0.07, 3.57, 20.7], [-0.08, 5.46, 21.77], [1.68, 3.61, 22.23], [1.77, 5.52, 23.06], [0.36, 4.86, 24.22], [1.78, 7.2, 6.71], [-1.81, 1.8, 7.65], [-3.61, 1.81, 8.59], [1.78, 7.2, 9.32], [-0.02, 7.19, 10.29], [-0.01, 8.99, 11.3], [1.8, 7.19, 11.9], [-1.8, 1.8, 12.91], [-3.6, 1.8, 13.95], [1.8, 7.19, 14.47], [0.0, 7.19, 15.51], [-3.6, 1.8, 16.55], [1.8, 7.19, 17.07], [-1.8, 1.8, 18.11], [0.0, 8.97, 19.18], [1.79, 7.2, 19.64], [0.01, 7.24, 20.63], [-0.28, 8.99, 21.8], [1.76, 7.32, 22.14], [-2.21, 1.78, 23.41], [-0.22, 7.84, 24.05], [-0.87, 1.63, 36.49], [-2.66, 2.53, 35.75], [-1.32, 2.98, 34.04], [-2.22, 1.18, 33.18], [-0.87, 1.63, 31.5], [-2.67, 2.53, 30.65], [-1.31, 2.96, 28.97], [-2.22, 1.16, 28.03], [-0.85, 1.61, 26.3], [-2.66, 2.58, 25.59], [0.93, 5.22, 36.49], [-0.87, 6.12, 35.75], [0.48, 6.57, 34.04], [-0.42, 4.78, 33.18], [0.93, 5.23, 31.5], [-0.87, 6.13, 30.65], [0.49, 6.58, 28.94], [-0.41, 4.79, 28.18], [0.91, 5.25, 26.32], [-1.03, 6.06, 25.77], [0.03, 7.92, 36.49], [-1.77, 8.82, 35.75], [-4.01, 2.08, 34.04], [-1.32, 7.47, 33.18], [0.03, 7.92, 31.5], [-1.77, 8.82, 30.65], [-4.0, 2.07, 28.95], [-1.3, 7.48, 28.13], [0.03, 7.9, 26.25], [-1.83, 8.85, 25.73], [-4.46, 3.43, 36.49], [-6.26, 4.32, 35.75], [-4.91, 4.78, 34.04], [-5.81, 2.98, 33.18], [-4.46, 3.43, 31.5], [-6.26, 4.33, 30.65], [-4.9, 4.77, 28.99], [-5.81, 2.99, 28.15], [-4.45, 3.4, 26.44], [-6.12, 4.37, 25.72], [-1.76, 4.32, 36.49], [-3.56, 5.22, 35.75], [-2.21, 5.68, 34.04], [-3.11, 3.88, 33.18], [-1.76, 4.33, 31.5], [-3.57, 5.23, 30.65], [-2.22, 5.68, 28.99], [-3.12, 3.87, 28.15], [-1.77, 4.3, 26.52], [-3.58, 5.24, 25.64], [-2.66, 7.02, 36.49], [-4.46, 7.92, 35.75], [-3.11, 8.37, 34.04], [-4.01, 6.57, 33.18], [-2.66, 7.02, 31.5], [-4.46, 7.93, 30.65], [-3.12, 8.38, 28.98], [-4.01, 6.58, 28.16], [-2.65, 7.04, 26.51], [-4.38, 7.94, 25.6], [-3.56, 9.72, 36.49], [1.83, 7.02, 35.75], [-0.42, 0.28, 34.04], [2.28, 5.67, 33.18], [-3.56, 9.72, 31.5], [1.83, 7.03, 30.65], [-0.42, 0.28, 28.95], [2.26, 5.69, 28.08], [-3.55, 9.78, 26.44], [1.88, 6.98, 25.5], [-5.36, 6.12, 36.49], [0.03, 3.42, 35.75], [1.38, 3.88, 34.04], [0.48, 2.08, 33.18], [-5.36, 6.13, 31.5], [0.03, 3.43, 30.65], [1.38, 3.89, 28.97], [0.49, 2.06, 28.18], [-5.36, 6.12, 26.51], [0.04, 3.41, 26.08]], "relaxed_positions_A": [[-1.82, 3.6, 6.71], [-1.81, 5.4, 7.65], [-3.61, 5.4, 8.59], [-1.81, 3.6, 9.32], [-3.61, 3.6, 10.29], [-3.6, 5.4, 11.3], [-1.8, 3.6, 11.9], [-1.8, 5.39, 12.91], [-3.6, 5.39, 13.95], [-1.8, 3.6, 14.47], [-3.6, 3.6, 15.51], [-3.6, 5.39, 16.55], [-1.8, 3.6, 17.07], [-1.8, 5.39, 18.11], [-3.59, 5.38, 19.15], [-1.79, 3.58, 19.72], [-3.57, 3.59, 20.72], [-3.95, 5.29, 21.71], [-1.91, 3.6, 22.4], [-1.55, 5.35, 23.39], [-3.56, 5.25, 24.24], [-1.82, 7.2, 6.71], [-1.81, 9.0, 7.65], [-3.61, 9.0, 8.59], [-1.81, 7.2, 9.32], [-3.61, 7.19, 10.29], [-3.6, 8.99, 11.3], [-1.8, 7.19, 11.9], [-1.8, 8.99, 12.91], [-3.6, 8.99, 13.95], [-1.8, 7.19, 14.47], [-3.6, 7.19, 15.51], [-3.6, 8.99, 16.55], [-1.8, 7.19, 17.07], [-1.8, 8.99, 18.11], [-3.6, 9.02, 19.14], [-1.83, 7.2, 19.72], [-3.66, 7.08, 20.78], [-3.66, 8.96, 21.76], [-2.06, 7.01, 22.35], [-1.96, 8.78, 23.41], [-3.95, 8.16, 24.27], [-5.41, 3.6, 6.71], [-5.41, 5.4, 7.65], [-0.02, 1.81, 8.59], [-5.41, 3.6, 9.32], [3.58, 7.19, 10.29], [-0.01, 1.8, 11.3], [-5.4, 3.6, 11.9], [-5.39, 5.39, 12.91], [0.0, 1.8, 13.95], [-5.39, 3.6, 14.47], [0.0, 0.0, 15.51], [0.0, 1.8, 16.55], [-5.39, 3.6, 17.07], [-5.39, 5.39, 18.11], [-0.0, 1.79, 19.12], [-5.39, 3.57, 19.74], [3.57, 7.17, 20.71], [0.15, 1.79, 21.63], [-5.66, 3.48, 22.67], [-5.62, 5.36, 23.32], [-0.36, 1.82, 24.12], [1.78, 3.6, 6.71], [1.78, 5.4, 7.65], [-0.02, 5.4, 8.59], [1.78, 3.6, 9.32], [-0.02, 3.6, 10.29], [-0.01, 5.4, 11.3], [1.8, 3.6, 11.9], [1.8, 5.39, 12.91], [0.0, 5.39, 13.95], [-5.39, 7.19, 14.47], [0.0, 3.6, 15.51], [0.0, 5.39, 16.55], [-5.39, 7.19, 17.07], [1.8, 5.39, 18.11], [-0.01, 5.42, 19.15], [1.79, 3.6, 19.64], [0.06, 3.58, 20.72], [-0.03, 5.46, 21.73], [1.72, 3.61, 22.26], [1.78, 5.53, 23.13], [0.29, 4.85, 24.17], [1.78, 7.2, 6.71], [-1.81, 1.8, 7.65], [-3.61, 1.81, 8.59], [1.78, 7.2, 9.32], [-0.02, 7.19, 10.29], [-0.01, 8.99, 11.3], [1.8, 7.19, 11.9], [-1.8, 1.8, 12.91], [-3.6, 1.8, 13.95], [1.8, 7.19, 14.47], [0.0, 7.19, 15.51], [-3.6, 1.8, 16.55], [1.8, 7.19, 17.07], [-1.8, 1.8, 18.11], [0.0, 8.97, 19.16], [1.78, 7.19, 19.63], [-0.0, 7.24, 20.65], [-0.22, 9.0, 21.78], [1.79, 7.31, 22.15], [-2.18, 1.77, 23.41], [-0.2, 7.84, 24.06], [-0.85, 1.61, 36.47], [-2.65, 2.5, 35.72], [-1.3, 2.96, 34.02], [-2.2, 1.16, 33.16], [-0.85, 1.61, 31.48], [-2.65, 2.51, 30.63], [-1.31, 2.94, 28.95], [-2.21, 1.15, 28.01], [-0.83, 1.59, 26.32], [-2.64, 2.6, 25.58], [0.95, 5.2, 36.47], [-0.85, 6.1, 35.72], [0.5, 6.55, 34.02], [-0.4, 4.75, 33.16], [0.95, 5.2, 31.48], [-0.85, 6.11, 30.63], [0.5, 6.56, 28.93], [-0.4, 4.76, 28.14], [0.92, 5.23, 26.36], [-1.01, 6.04, 25.77], [0.05, 7.9, 36.47], [-1.75, 8.8, 35.72], [-4.0, 2.06, 34.02], [-1.3, 7.45, 33.16], [0.05, 7.9, 31.48], [-1.75, 8.8, 30.63], [-3.99, 2.05, 28.94], [-1.28, 7.46, 28.1], [0.04, 7.88, 26.26], [-1.81, 8.82, 25.7], [-4.45, 3.4, 36.47], [-6.25, 4.3, 35.72], [-4.9, 4.75, 34.02], [-5.8, 2.96, 33.16], [-4.45, 3.41, 31.48], [-6.25, 4.31, 30.63], [-4.9, 4.75, 28.97], [-5.8, 2.97, 28.11], [-4.44, 3.38, 26.44], [-6.12, 4.34, 25.76], [-1.75, 4.3, 36.47], [-3.55, 5.2, 35.72], [-2.2, 5.65, 34.02], [-3.1, 3.85, 33.16], [-1.75, 4.31, 31.48], [-3.55, 5.21, 30.63], [-2.2, 5.66, 28.97], [-3.11, 3.85, 28.12], [-1.77, 4.29, 26.5], [-3.56, 5.22, 25.66], [-2.65, 7.0, 36.47], [-4.45, 7.9, 35.72], [-3.1, 8.35, 34.02], [-4.0, 6.55, 33.16], [-2.65, 7.0, 31.48], [-4.45, 7.9, 30.63], [-3.1, 8.36, 28.96], [-3.99, 6.56, 28.13], [-2.64, 7.02, 26.5], [-4.38, 7.91, 25.63], [-3.55, 9.7, 36.47], [1.84, 7.0, 35.72], [-0.4, 0.26, 34.02], [2.29, 5.65, 33.16], [-3.55, 9.7, 31.48], [1.84, 7.0, 30.63], [-0.41, 0.26, 28.94], [2.29, 5.65, 28.07], [-3.55, 9.74, 26.43], [1.89, 6.94, 25.49], [-5.35, 6.1, 36.47], [0.05, 3.4, 35.72], [1.4, 3.86, 34.02], [0.5, 2.06, 33.16], [-5.35, 6.1, 31.48], [0.04, 3.41, 30.63], [1.39, 3.86, 28.96], [0.49, 2.05, 28.14], [-5.34, 6.1, 26.49], [0.09, 3.4, 26.04]], "largest_force_eV_per_A": 0.029}, "notes_on_the_results": {"warnings": ["The joined cell has rearranged, moving an atom of O in ZrO₂ by 1.2 Å, and another search could end elsewhere."]}, "run_times": ["structure search with the learned potential PET-MAD and D3 (185 atoms): 391 s on 16 vCPUs (AMD EPYC).", "r²SCAN+rVV10 potentials and edges of a bulk crystal in our DFT code (6 atoms): 4 s on 16 vCPUs (AMD EPYC).", "HSE06 band edges of a bulk crystal in our DFT code (6 atoms): 6 s on 16 vCPUs (AMD EPYC).", "r²SCAN+rVV10 relaxation of a slab in our DFT code, 3 runs (80 to 185 atoms): 45 to 443 s each on 16 vCPUs (AMD EPYC, Intel Xeon).", "r²SCAN+rVV10 single point of a slab in our DFT code, 3 runs (80 to 185 atoms): 38 to 332 s each on 16 vCPUs (AMD EPYC)."]}